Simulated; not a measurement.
{"formula": "Y4CoInGe4", "space_group": "C2/m", "property": "altermagnetism and spin splitting", "method": {"name": "r²SCAN", "program": "dft", "known_error": "Its classing of a given order agreed with a second analysis for all 137 antiferromagnets in our tests, so it is as sure as the calculated order and structure."}, "notes": ["The remaining notes are on the crystal's structure and ground state.", "r²SCAN can give a metal moments that are too large, or that the real one lacks, and can choose the wrong order."], "values": {"is_altermagnet": false, "largest_spin_moment_within_a_sphere_μB": 1.1}, "structure": {"cell": {"a": 20.079, "b": 4.228, "c": 10.28, "beta": 104.98}, "sites": [["Y", "4i", 0.2778, 0, 0.1488], ["Y", "4i", 0.3671, 0, 0.5063], ["Y", "4i", 0.3692, 0, 0.8557], ["Y", "4i", 0.4597, 0, 0.2303], ["Co", "4i", 0.2407, 0, 0.6073], ["In", "2a", 0, 0, 0], ["In", "2c", 0, 0, 0.5], ["Ge", "4i", 0.0659, 0, 0.2827], ["Ge", "4i", 0.1368, 0, 0.6896], ["Ge", "4i", 0.141, 0, 0.9477], ["Ge", "4i", 0.2026, 0, 0.3595]], "relaxed_in": "r²SCAN", "starting_structure": "a guess, made by putting other elements into another crystal's structure, and relaxing or resizing it with learned potentials"}, "ground_state": {"method": "r²SCAN", "program": "dft", "energy_above_hull_meV_per_atom": 0, "magnetic_order": "antiferromagnetic"}, "notes_on_the_results": {"notes": ["In the calculated order, spins are parallel out to 8.46 Å, and opposed in all of the Co–Co pairs at 9.34 Å and in none at 10.20 Å. The real crystal's pattern can be another.", "It isn't an altermagnet, since a translation takes one spin's atoms to the other's, which makes the two spins' bands the same at every k-point. None of the orders that were searched is one."]}}